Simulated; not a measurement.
{"property": "nucleation of a metal on a surface: a small cluster, flat against heaped", "metal": "Mo", "atoms": 4, "substrate": "Pt(111)", "series": ["Mo clusters on Pt(111), by the number of atoms", "Clusters of 4 atoms on Pt(111), by the metal", "Clusters of 4 Mo atoms, by the substrate"], "slab": "The slab was cut from the bulk crystal, and its lowest 32 atoms are held. Its cell has 64 atoms.", "method": "Plane-wave PAW DFT, with a dipole correction, a 3×3 k-mesh and 0.15 eV of Gaussian smearing, from which the energies are extrapolated to none. r²SCAN+rVV10 (cutoff 570 eV) chose the structures. RPBE (420 eV) and PBEsol (420 eV) relaxed those again wherever they give a value, with no wider search. Each of these has its own lattice constant. In the DFT code each final energy had a search for lower electronic states with collinear spins, which doesn't try every magnetic order. There is no spin–orbit, zero-point or thermal term, and no vibrations were calculated. The free atom is in each method's lowest state, which needn't be the real atom's.", "search": "The learned potentials PET-MAD-S v1.6.0 and PET-OMat-S v1.0.0 (with D3) relaxed 220 random, grown and altered starts, and any that split or came within 4.3 Å of its periodic image was dropped. r²SCAN+rVV10 at 450 eV on a 2×2 k-mesh shifted off Γ began to relax 11 of their low structures, and went on with 4, of which 3 had the full settings. A potential also chose some of the relaxations' steps, but every structure here ends on DFT's own forces (at most 0.06 eV/Å, or 0.08 in the other relaxed methods).", "definitions": "A cluster is heaped if an atom sits on top of others, or stands over 1.2 Å above one and clearly further from the slab, so an upright one counts. Any other is called flat, and can be tilted, puckered or even three-dimensional. Either may be a saddle. One under which a bond of the slab has parted counts apart, as reacted. Reactions, alloying and defects weren't searched for. But for their difference, the energies are of the lower of flat and heaped, and a positive binding is a gain.", "known_errors": "This method missed our own marks against measurements. In r²SCAN+rVV10, dimers' binding on metals had a median error of 47% (0.09 eV; always guessing the measured median gives 34%), too strong in 6 of 14, with the right sign in 10 of 11 changes over 0.1 eV. Lone atoms' binding, nearly all on metals, had a median error of 26% (0.53 eV; always guessing the measured median gives 15%), too strong in 21 of 26, with the right sign in 48 of 62 changes over 0.1 eV. Whether the flat cluster of six is the lower gave the observed wetting in 50 of 59 pairs, and wrongly said 'wets' in 9 and 'does not wet' in 0, while guessing that metals alone are wetted gets 50. No nitride, silica or passivated face was among these. A search of twice the effort from another seed, on 25 random pairs of this sort, ended over 0.1 eV lower for 8 of 129 structures and as much higher for 1 (by at most 1.2 eV, or 11% of that one's binding against free atoms). It found 6 forms that the first hadn't, and missed 3. With a denser mesh (and a metal one layer thicker) or a wider sheet, the binding per atom of 12 clusters of four against free atoms moved by at most 0.09 eV (2%). Heaped less flat moved by at most 0.11 eV (10% of its mean size), but for one case whose new search missed the lowest heap, by 2.0 eV.", "doubts": ["Some of these results are doubtful; see the notes after them."], "energies_eV": {"heaped less flat, for the whole cluster (positive if flat is lower)": {"r²SCAN+rVV10": 1.57, "RPBE": 1.13, "PBEsol": 1.52}, "binding per atom, against lone adatoms": {"r²SCAN+rVV10": 0.49, "RPBE": 0.42, "PBEsol": 0.63}, "binding of the last atom, against a lone adatom": {"r²SCAN+rVV10": 0.65, "RPBE": 0.52, "PBEsol": 0.82}, "energy per atom over the bulk metal": {"r²SCAN+rVV10": 0.99, "RPBE": 0.93, "PBEsol": 1.05}, "binding per atom, against free atoms": {"r²SCAN+rVV10": 5.0, "RPBE": 4.72, "PBEsol": 6.07}, "binding against two clusters, of 2 and 2 atoms": {"r²SCAN+rVV10": 1.39, "RPBE": 1.22, "PBEsol": 1.59}}, "agreement_on_the_sign": {"heaped less flat, for the whole cluster (positive if flat is lower)": "all 3 methods agree", "binding per atom, against lone adatoms": "all 3 methods agree"}, "structures_in_r²SCAN+rVV10": {"surface_cell_ang": [[11.1, 0.0], [5.55, 9.62]], "flat": {"shape": "planar", "raised_atoms": 0, "distances_between_neighbours_ang": [2.34, 2.34, 2.47, 2.47, 2.71], "each_atom's_nearest_in_the_slab_ang": ["Pt 2.57, Pt 2.65, Pt 2.73", "Pt 2.57, Pt 2.65, Pt 2.74", "Pt 2.59, Pt 2.68, Pt 2.68", "Pt 2.50, Pt 2.50, Pt 2.78"], "heights_over_the_clean_slab's_highest_atom_but_H_ang": [2.05, 2.05, 2.09, 2.0], "largest_move_of_a_slab_atom_but_H_ang": 0.17, "bader_charge_e": 2.21, "atoms'_Hirshfeld_moments_muB": [0.0, 0.0, 0.0, 0.0], "moment_of_the_cell_muB": 0.0, "work_function_eV": 4.11, "binding_within_the_cluster_lifted_off_and_frozen_eV": 7.04, "binding_of_that_frozen_cluster_to_the_slab_eV": 12.94, "distance_to_its_periodic_image_ang": 7.9, "atoms_from_its_middle_ang": ["Mo -0.71 1.15 0.00", "Mo 0.64 -1.19 0.00", "Mo -1.68 -0.97 0.04", "Mo 1.75 1.01 -0.05"], "nearest_slab_atoms_ang": ["Pt 2.32 -0.43 -2.02", "Pt 0.79 2.22 -2.02", "Pt 0.80 -2.86 -1.95", "Pt -2.07 2.13 -1.95", "Pt -0.55 -0.32 -2.19", "Pt -1.97 -2.78 -1.91", "Pt -3.39 -0.32 -1.91", "Pt 3.56 2.06 -1.88"]}, "heaped": {"shape": "three-dimensional", "raised_atoms": 1, "distances_between_neighbours_ang": [2.44, 2.45, 2.45, 2.48, 2.48, 2.48], "each_atom's_nearest_in_the_slab_ang": ["Pt 2.60, Pt 2.60, Pt 2.66", "Pt 2.60, Pt 2.60, Pt 2.66", "Pt 4.38", "Pt 2.60, Pt 2.60, Pt 2.66"], "heights_over_the_clean_slab's_highest_atom_but_H_ang": [2.04, 2.04, 4.03, 2.04], "largest_move_of_a_slab_atom_but_H_ang": 0.14, "bader_charge_e": 1.91, "atoms'_Hirshfeld_moments_muB": [0.0, 0.0, 0.0, 0.0], "moment_of_the_cell_muB": 0.0, "work_function_eV": 4.08, "binding_within_the_cluster_lifted_off_and_frozen_eV": 6.18, "binding_of_that_frozen_cluster_to_the_slab_eV": 12.23, "distance_to_its_periodic_image_ang": 8.6, "atoms_from_its_middle_ang": ["Mo 1.24 0.72 -0.50", "Mo 0.00 -1.43 -0.50", "Mo 0.01 0.00 1.49", "Mo -1.24 0.72 -0.50"], "nearest_slab_atoms_ang": ["Pt 1.50 -0.87 -2.54", "Pt -1.51 -0.87 -2.54", "Pt 0.00 1.74 -2.54", "Pt 0.00 -3.27 -2.42", "Pt 2.83 1.64 -2.42", "Pt -2.83 1.64 -2.42"]}}, "lone_adatom": {"binding_against_the_free_atom_eV": {"r²SCAN+rVV10": 4.5, "RPBE": 4.3, "PBEsol": 5.44}, "in_r²SCAN+rVV10": {"each_atom's_nearest_in_the_slab_ang": ["Pt 2.32, Pt 2.32, Pt 2.32"], "heights_over_the_clean_slab's_highest_atom_but_H_ang": [1.55], "largest_move_of_a_slab_atom_but_H_ang": 0.28, "bader_charge_e": 1.04, "atoms'_Hirshfeld_moments_muB": [0.0], "moment_of_the_cell_muB": 0.0, "work_function_eV": 4.85}}, "free_atom's_unpaired_electrons": {"r²SCAN+rVV10": 6.0, "RPBE": 6.0, "PBEsol": 6.0}, "bulk_metal_cohesive_energy_eV": {"r²SCAN+rVV10": 5.99, "RPBE": 5.65, "PBEsol": 7.12}, "clean_slab_in_r²SCAN+rVV10": {"work_function_eV": 5.83}, "other_runs": "Those of the lone adatom, the clean slab and the other references are in this pair's record of two atoms, and each smaller cluster's in its own.", "notes_on_the_results": {"doubts": ["The program questioned the state or energy of the lone adatom in r²SCAN+rVV10 (unconfirmed_nonmagnetic_state), the flat cluster of 3 in r²SCAN+rVV10 (unconfirmed_nonmagnetic_state), the flat cluster in r²SCAN+rVV10 (unconfirmed_nonmagnetic_state), the heaped cluster in r²SCAN+rVV10 (unconfirmed_nonmagnetic_state) and the clean slab in r²SCAN+rVV10 (unconfirmed_nonmagnetic_state)."]}, "run_times": ["search for a cluster's structures on the learned potential PET-MAD-S v1.6.0 (68 atoms): 413 s on 8 vCPUs (AMD EPYC).", "search for a cluster's structures on the learned potential PET-OMat-S v1.0.0 (68 atoms): 213 s on 8 vCPUs (AMD EPYC).", "r²SCAN+rVV10 points of a first look at a cluster (first steps chosen on PET-MAD-S v1.6.0, corrected to them), in the DFT code, 7 runs (68 atoms): 303 to 937 s each on 8 vCPUs (AMD EPYC, Intel Xeon).", "r²SCAN+rVV10 points of a first look at a cluster (first steps chosen on PET-OMat-S v1.0.0, corrected to them), in the DFT code, 4 runs (68 atoms): 610 to 798 s each on 8 vCPUs (Intel Xeon).", "r²SCAN+rVV10 points that relax a cluster (first steps chosen on PET-MAD-S v1.6.0, corrected to them), in the DFT code, 4 runs (68 atoms): 195 to 2,356 s each on 8 vCPUs (AMD EPYC, Intel Xeon).", "r²SCAN+rVV10 points that relax a cluster, with the search for lower states (first steps chosen on PET-MAD-S v1.6.0, corrected to them), in the DFT code, 3 runs (68 atoms): 1,646 to 3,003 s each on 16 vCPUs (AMD EPYC).", "RPBE points that relax a cluster, with the search for lower states (first steps chosen on PET-MAD-S v1.6.0, corrected to them), in the DFT code, 2 runs (68 atoms): 476 to 564 s each on 16 vCPUs (AMD EPYC, Intel Xeon).", "PBEsol points that relax a cluster, with the search for lower states (first steps chosen on PET-MAD-S v1.6.0, corrected to them), in the DFT code, 2 runs (68 atoms): 255 to 321 s each on 16 vCPUs (AMD EPYC).", "r²SCAN+rVV10 single points of a cluster lifted off its slab, with the search for lower states, in the DFT code, 2 runs (4 atoms): 242 to 288 s each on 8 vCPUs (AMD EPYC, Intel Xeon)."]}